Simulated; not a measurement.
{"material": "amorphous Si₆₇Sr₁₆Ta₁₀Ti₇ oxynitride with 23% N", "family": "silicate, aluminate and oxynitride glasses", "design": {"Al": 0, "Mg": 0, "Sr": 16, "La": 0, "Y": 0, "Sc": 0, "Ta": 10, "Ti": 7, "nitrogen": 23}, "nominal_atomic_percent": {"Si": 24.86, "Sr": 5.94, "Ta": 3.71, "Ti": 2.6, "O": 48.43, "N": 14.47}, "method": "One small cell of this glass, which a learned potential quenched from the melt. r²SCAN in the DFT code relaxed the atoms without spin, in a cell whose volume the potential had set, and HSE06 was run on the result. A gap lies between a cell's highest filled and lowest empty levels at Γ, so tail and defect states count. The formation energy is from the elements' crystals and O₂ and N₂ molecules, with no correction. The quench is many orders of magnitude faster than any real melt's, and the glass has no hydrogen or pores, so a deposited film may be denser or lighter. This composition may crystallise, unmix or lose nitrogen when it is really melted.", "check_against_measurements": "None of these values has been checked against measurements.", "atoms_in_the_cell": {"N": 11, "O": 37, "Si": 19, "Sr": 4, "Ta": 3, "Ti": 2}, "shows_crystalline_order": false, "formation_energy_ev_per_atom": -2.53, "r2scan_gap_ev": 2.926, "hse06_gap_ev": 4.092, "relaxation": {"converged": true, "steps": 8, "energy_change_ev": -0.177, "largest_force_left_ev_per_angstrom": 0.06}, "structure_from_the_learned_potential": {"cubic_cell_side_angstrom": 10.228, "positions_angstrom": {"N": [[2.111, 7.389, 5.146], [4.402, 3.472, 8.158], [9.214, 9.424, 1.048], [7.094, 2.367, 7.141], [2.527, 8.496, 0.221], [4.844, 3.126, 2.028], [9.781, 2.864, 1.208], [9.46, 3.797, 6.174], [10.19, 3.032, 3.648], [5.337, 5.908, 3.316], [7.713, 6.345, 1.69]], "O": [[7.235, 3.934, 2.726], [2.592, 10.079, 5.632], [2.218, 2.737, 2.104], [6.73, 8.291, 3.362], [3.617, 0.881, 0.942], [0.063, 3.426, 8.668], [8.97, 5.78, 8.165], [9.354, 5.566, 3.983], [3.738, 5.547, 5.947], [5.86, 7.266, 5.55], [9.705, 10.037, 3.834], [7.85, 9.177, 5.569], [7.836, 2.101, 4.595], [0.233, 9.008, 6.283], [7.536, 1.236, 1.788], [4.208, 1.729, 6.045], [5.262, 9.754, 5.073], [5.506, 7.775, 1.135], [1.445, 10.124, 2.024], [7.984, 3.902, 9.856], [3.74, 1.057, 3.54], [7.348, 7.647, 9.359], [1.523, 4.721, 4.838], [9.432, 1.047, 6.244], [4.824, 8.606, 8.918], [6.001, 5.388, 9.627], [6.66, 9.982, 10.188], [1.193, 5.453, 7.181], [5.949, 5.129, 6.705], [2.335, 8.516, 7.723], [1.516, 0.622, 9.54], [0.968, 5.064, 2.058], [8.579, 1.377, 9.607], [0.323, 7.84, 2.673], [3.416, 6.408, 8.86], [9.758, 6.304, 0.25], [5.411, 3.979, 4.701]], "Si": [[5.254, 5.746, 5.221], [0.802, 3.429, 2.191], [9.336, 9.855, 5.425], [3.275, 8.029, 9.03], [9.975, 4.691, 7.568], [2.117, 5.876, 5.827], [6.08, 8.463, 9.959], [3.972, 0.494, 5.012], [3.646, 1.982, 2.191], [1.868, 8.674, 6.134], [8.109, 0.288, 0.552], [10.165, 4.341, 4.707], [9.237, 2.879, 9.848], [2.267, 10.153, 0.555], [0.001, 9.447, 2.364], [6.443, 8.645, 4.915], [8.434, 2.361, 6.124], [6.332, 7.04, 2.38], [5.614, 4.171, 3.037]], "Sr": [[2.052, 1.92, 7.699], [10.192, 8.326, 9.056], [2.783, 7.09, 2.447], [5.902, 2.451, 10.025]], "Ta": [[8.428, 2.538, 2.84], [5.49, 3.104, 6.591], [9.6, 6.291, 2.146]], "Ti": [[7.887, 5.861, 9.849], [4.803, 5.3, 8.32]]}}, "structure_relaxed_by_dft": {"cubic_cell_side_angstrom": 10.228, "positions_angstrom": {"N": [[2.074, 7.346, 5.125], [4.44, 3.483, 8.154], [9.207, 9.454, 1.01], [7.095, 2.424, 7.211], [2.504, 8.496, 0.188], [4.812, 3.134, 2.024], [9.762, 2.846, 1.261], [9.482, 3.788, 6.23], [10.183, 2.998, 3.669], [5.322, 5.916, 3.299], [7.697, 6.323, 1.658]], "O": [[7.21, 3.955, 2.716], [2.623, 10.026, 5.584], [2.202, 2.714, 2.102], [6.754, 8.261, 3.36], [3.602, 0.875, 0.933], [0.085, 3.45, 8.726], [8.987, 5.805, 8.16], [9.377, 5.538, 4.008], [3.741, 5.528, 5.962], [5.822, 7.267, 5.566], [9.667, 10.052, 3.811], [7.851, 9.145, 5.556], [7.808, 2.184, 4.651], [0.246, 9.018, 6.24], [7.521, 1.256, 1.781], [4.23, 1.697, 6.04], [5.283, 9.738, 5.021], [5.512, 7.788, 1.128], [1.433, 10.099, 2.008], [8.026, 3.959, 9.886], [3.742, 1.051, 3.53], [7.363, 7.654, 9.356], [1.54, 4.661, 4.863], [9.364, 1.02, 6.263], [4.833, 8.587, 8.91], [6.004, 5.385, 9.581], [6.657, 9.995, 10.161], [1.217, 5.443, 7.202], [5.974, 5.107, 6.69], [2.345, 8.503, 7.694], [1.513, 0.641, 9.535], [0.957, 5.053, 2.087], [8.565, 1.423, 9.613], [0.266, 7.845, 2.661], [3.429, 6.4, 8.847], [9.773, 6.271, 0.273], [5.398, 3.989, 4.697]], "Si": [[5.252, 5.741, 5.223], [0.791, 3.413, 2.229], [9.324, 9.849, 5.409], [3.278, 8.013, 9.009], [10.007, 4.698, 7.609], [2.122, 5.844, 5.821], [6.089, 8.471, 9.945], [3.99, 0.479, 4.997], [3.632, 1.969, 2.179], [1.878, 8.65, 6.102], [8.089, 0.319, 0.542], [10.174, 4.295, 4.73], [9.249, 2.904, 9.896], [2.256, 10.151, 0.541], [10.199, 9.458, 2.339], [6.444, 8.611, 4.908], [8.423, 2.374, 6.176], [6.336, 7.034, 2.361], [5.586, 4.174, 3.03]], "Sr": [[2.144, 2.008, 7.779], [10.205, 8.323, 9.079], [2.744, 7.06, 2.382], [5.97, 2.599, 10.019]], "Ta": [[8.389, 2.541, 2.867], [5.494, 3.097, 6.584], [9.559, 6.274, 2.178]], "Ti": [[7.935, 5.891, 9.833], [4.827, 5.326, 8.281]]}}, "run_times": ["a learned potential's quench at 7 K/ps in LAMMPS, 4 melts to a run, 4 runs (399 to 401 atoms): 3,004 to 3,217 s each on 4 vCPUs (Intel Xeon).", "a learned potential's quench of 6 small cells in LAMMPS (78 atoms): 333 s on 4 vCPUs (AMD EPYC).", "r²SCAN relaxation, 6 runs (76 to 80 atoms): 40 to 167 s each on 16 vCPUs (Intel Xeon).", "r²SCAN single point, 6 runs (76 to 80 atoms): 9 to 14 s each on 16 vCPUs (Intel Xeon).", "HSE06 single point, 6 runs (76 to 80 atoms): 20 to 31 s each on 16 vCPUs (Intel Xeon)."]}